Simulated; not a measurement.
{"series": "Pairs of As on a site of Si with a defect on a site of C in 4H-SiC, at the charge +1", "what_changes": "the partner", "about": "These values are gathered from the members' own records, and the series may have further members that aren't given here. A pair of members is compared in the methods that have both. The methods disagree on it if two put it in opposite orders, each by more than any stated margin, and it's otherwise too close to tell if one is within that margin. Signs are counted likewise. A percentage is null where the mean size is within the margin. Agreement between methods doesn't show that they're right.", "quantities": [{"quantity": "the relaxation volume with the Fermi level tied to the conduction band's edge, in Å³", "methods_and_checks": ["Plane-wave PAW DFT, from supercells' stresses, with each method on its own lattice. Against measurements, and as a share of their mean size, HSE06 missed the volumes of 12 dopants in Si, Ge, GaAs and diamond by 20% on average, the pressure shifts of 16 levels in Si, Ge, GaAs and InP by 19%, and the traceless dipoles of 6 defects in Si and diamond by 26%, with every clear sign right. Most of those levels' shifts are largely the band's own. No other host was checked, and so no oxide or nitride."], "members": [{"member": "B on a site of C", "HSE06": 6.8, "DD-r²SCAN": 6.9, "r²SCAN": 7.1}, {"member": "Cl on a site of C", "HSE06": 16.2, "DD-r²SCAN": 16.3, "r²SCAN": 16.6}, {"member": "F on a site of C", "HSE06": 9.1, "DD-r²SCAN": 9.3, "r²SCAN": 9.5}, {"member": "N on a site of C", "HSE06": 3.3, "DD-r²SCAN": 3.5, "r²SCAN": 3.6}, {"member": "O on a site of C", "HSE06": 4.2, "DD-r²SCAN": 4.4, "r²SCAN": 4.6}, {"member": "S on a site of C", "HSE06": 14.8, "DD-r²SCAN": 15.0, "r²SCAN": 15.3}, {"member": "a vacancy of C", "HSE06": 1.5, "DD-r²SCAN": 1.9, "r²SCAN": 2.2}], "agreement": {"margin": 0.7, "all methods": {"on_each_member's_sign": {"agree": 7, "disagree": 0}, "on_each_pair's_order": {"agree": 21, "disagree": 0}}, "DD-r²SCAN against HSE06": {"on_each_member's_sign": {"agree": 7, "disagree": 0}, "on_each_pair's_order": {"agree": 21, "disagree": 0}, "mean_difference": 0.2, "mean_absolute_difference_as_percent_of_the_mean_size": 2.5, "mean_absolute_difference_in_changes_between_members_as_percent_of_their_mean_size": 1.5}, "r²SCAN against HSE06": {"on_each_member's_sign": {"agree": 7, "disagree": 0}, "on_each_pair's_order": {"agree": 21, "disagree": 0}, "mean_difference": 0.429, "mean_absolute_difference_as_percent_of_the_mean_size": 5.4, "mean_absolute_difference_in_changes_between_members_as_percent_of_their_mean_size": 2.2}}}]}